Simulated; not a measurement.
{"property": "segregation of a dopant, solute or vacancy to a planar fault", "host": "AlN", "host_structure": "wurtzite", "fault": "inversion domain boundary of the type IDB* on (1 0 -1 0)", "guest": "interstitial Na, at a charge of +1", "series": ["Interstitials at the inversion domain boundary of the type IDB* on (1 0 -1 0) in wurtzite AlN"], "definition": "A segregation energy is that of the cell with the guest at a site, less that with it at the reference, 5.4 Å from the fault's middle. A negative one means that the fault binds the guest. The two elements change places across the boundary, and one side is shifted by c/2, so that as built no like atoms bond. The cell has a uniform background of opposite charge, and no free carriers. The record is for this charge alone, which needn't be the stable one.", "method": "r²SCAN, with plane waves and PAW, in a fixed periodic cell of 336 sites, in which the faults lie 19 Å apart and the guest 9.3 Å from its images. The learned potential PET-MAD, which knows no charge, relaxed 40 starts, in the empty spheres and bonds near the fault and far from it. r²SCAN relaxed every atom from 22 starts, among them the potential's lowest forms, shaken and without symmetry. The plane waves faded out smoothly about a cutoff of 510 eV, with Gaussian smearing of 0.01 eV, and energies are taken to zero width. The k-mesh was 2×2×1, shifted off Γ. The DFT code's search for lower electronic states ran on each final structure, and included magnetic ones. HSE06 and PBEsol repeated the main sites as single points on r²SCAN's structures, at 480 and 480 eV. The structures were scaled by 1.002 for PBEsol, which brings the pure host to that functional's own volume. There is no spin–orbit coupling, and no vibration or temperature. Neighbours are listed out to 2.30 Å, or to 1.22 times the nearest one's distance if that is more.", "known_errors": "No segregation energy has been checked against a measurement. Wider or longer cells moved ten guests' energies by 0.003 eV (3%) on average, and at most by 0.019. A search with about three times the starts, and harder shakes, changed one of 32 cases drawn at random by over 0.01 eV: an interstitial H, by 0.08. None of those guests had a lone pair.", "segregation_energy_on_the_lowest_site_found_in_the_fault's_own_layers_eV": {"r2SCAN": -1.25, "HSE06": -1.245, "PBEsol": -1.221}, "agreement": "The methods agree on the sign. They span 0.029, or 2% of their mean size.", "sites": [{"height_ang": 0.0, "segregation_energy_eV": {"r2SCAN": -1.25, "HSE06": -1.245, "PBEsol": -1.221}, "r2SCAN": {"neighbours_ang": "2 N at 2.120, 2 Al at 2.238, 4 N at 2.313, 4 Al at 2.522", "bader_charge_e": 0.77, "gap_on_a_mesh_that_misses_the_band_edges_eV": 4.85}}, {"height_ang": 0.0, "segregation_energy_eV": {"r2SCAN": 0.608}, "r2SCAN": {"neighbours_ang": "4 N at 2.108, 4 Al at 2.214, 2 N at 2.301, 2 Al at 2.498", "bader_charge_e": 0.75, "gap_on_a_mesh_that_misses_the_band_edges_eV": 4.77}}, {"height_ang": -2.25, "segregation_energy_eV": {"r2SCAN": -1.061}, "r2SCAN": {"neighbours_ang": "1 N at 2.121, 2 N at 2.240, 2 N at 2.263, 3 Al at 2.374, 2 Al at 2.462", "bader_charge_e": 0.78, "gap_on_a_mesh_that_misses_the_band_edges_eV": 4.86}}, {"height_ang": 2.67, "segregation_energy_eV": {"r2SCAN": 0.019}, "r2SCAN": {"neighbours_ang": "1 N at 2.077, 2 N at 2.107, 2 Al at 2.208, 1 Al at 2.236, 2 N at 2.292, 1 N at 2.330, 2 Al at 2.504", "bader_charge_e": 0.76, "gap_on_a_mesh_that_misses_the_band_edges_eV": 4.78}}, {"height_ang": -2.73, "segregation_energy_eV": {"r2SCAN": 0.055}, "r2SCAN": {"neighbours_ang": "1 N at 2.093, 2 N at 2.102, 1 Al at 2.192, 2 Al at 2.198, 2 N at 2.276, 1 N at 2.293, 1 Al at 2.506, 2 Al at 2.515", "bader_charge_e": 0.76, "gap_on_a_mesh_that_misses_the_band_edges_eV": 4.82}}, {"height_ang": 5.39, "segregation_energy_eV": {"r2SCAN": 0.025}, "r2SCAN": {"neighbours_ang": "3 N at 2.097, 3 Al at 2.201, 2 N at 2.293, 1 N at 2.307, 2 Al at 2.508, 1 Al at 2.521", "bader_charge_e": 0.76, "gap_on_a_mesh_that_misses_the_band_edges_eV": 4.89}}, {"height_ang": 5.4, "role": "the reference", "stands_at_eV": 0.0, "r2SCAN": {"neighbours_ang": "3 N at 2.098, 3 Al at 2.202, 2 N at 2.290, 1 N at 2.308, 2 Al at 2.511, 1 Al at 2.521", "bader_charge_e": 0.76, "gap_on_a_mesh_that_misses_the_band_edges_eV": 4.9}}, {"height_ang": -7.64, "segregation_energy_eV": {"r2SCAN": 0.198}, "r2SCAN": {"neighbours_ang": "1 N at 2.102, 4 N at 2.262, 1 Al at 2.354, 2 Al at 2.381, 2 Al at 2.466", "bader_charge_e": 0.78, "gap_on_a_mesh_that_misses_the_band_edges_eV": 4.95}}, {"height_ang": -8.09, "segregation_energy_eV": {"r2SCAN": 0.006}, "r2SCAN": {"neighbours_ang": "3 N at 2.097, 2 Al at 2.200, 1 Al at 2.205, 2 N at 2.291, 1 N at 2.308, 2 Al at 2.510, 1 Al at 2.522", "bader_charge_e": 0.76, "gap_on_a_mesh_that_misses_the_band_edges_eV": 4.96}}], "clean_fault_r2SCAN": {"energy_mJ_per_m2": 245, "expansion_along_the_normal_ang": 0.029, "volume_for_each_site_ang3": 10.42}, "perfect_crystal_r2SCAN": {"space_group": "P6_3mc (186)", "unstrained_cell_to_which_the_indices_refer": {"a_ang": 3.107, "b_ang": 3.107, "c_ang": 4.979, "alpha": 90.0, "beta": 90.0, "gamma": 120.0}, "bulk_modulus_at_fixed_shape_and_sites_GPa": 211, "unstrained_gap_eV": 4.91}, "structures_r2SCAN": {"about": "The atoms are those nearest the guest, in Å from it, with z along the fault's normal.", "cell_ang": [[9.321, 0.0, 0.0], [0.0, 9.958, 0.0], [0.0, 0.0, 37.73]], "at_a_height_of_0.0_ang": ["Na 0.000 0.000 0.000", "N 0.000 0.996 1.872", "N 0.000 -0.996 -1.872", "Al 0.000 1.001 -2.001", "Al 0.000 -1.001 2.001", "N -1.518 1.479 -0.925", "N 1.518 1.479 -0.925", "N 1.518 -1.479 0.925", "N -1.518 -1.479 0.925", "Al 1.591 1.671 1.017", "Al 1.591 -1.671 -1.017", "Al -1.591 1.671 1.017", "Al -1.591 -1.671 -1.017"], "at_the_reference": ["Na 0.000 0.000 0.000", "N 0.000 1.032 1.826", "N -1.579 1.029 -0.921", "N 1.579 1.029 -0.921", "Al -1.698 -0.975 -1.005", "Al 1.698 -0.975 -1.005", "Al 0.000 -0.972 1.978", "N -1.542 -1.445 0.882", "N 1.542 -1.445 0.882", "N 0.000 -1.449 -1.796", "Al -1.611 1.687 0.930", "Al 1.611 1.687 0.930", "Al 0.000 1.683 -1.876"]}, "run_times": ["r²SCAN relaxation of the perfect crystal, in the DFT code (4 atoms): 10 s on 8 vCPUs (AMD EPYC).", "a search of a boundary's structures on the learned potential PET-MAD (56 atoms): 50 s on 16 vCPUs (AMD EPYC).", "r²SCAN relaxation of a fault, with single points of it and of the perfect crystal, in the DFT code (56 atoms): 285 s on 16 vCPUs (AMD EPYC).", "a search of a guest's sites and forms on the learned potential PET-MAD (336 atoms): 558 s on 16 vCPUs (Intel Xeon).", "r²SCAN runs of the wide cell without a guest, in the DFT code, 2 runs (336 atoms): 16 to 100 s each on 16 vCPUs (AMD EPYC).", "r²SCAN relaxation and single point of a guest at one site, in the DFT code, 22 runs (337 atoms): 239 to 1,436 s each on 16 vCPUs (AMD EPYC, Intel Xeon).", "HSE06 single points on r²SCAN's structures, in the DFT code (337 atoms): 67 s on one H100.", "PBEsol search for the perfect crystal's volume, in the DFT code (4 atoms): 4 s on 8 vCPUs (AMD EPYC).", "PBEsol single points on r²SCAN's structures, in the DFT code, 2 runs (337 atoms): 266 to 422 s each on 16 vCPUs (Intel Xeon, Intel Xeon 6975P-C)."]}